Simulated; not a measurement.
{"formula": "Tl2Ag2TiSe4", "space_group": "C222", "property": "Bader charges", "method": {"name": "r²SCAN+rVV10, with Bader's analysis of the density", "program": "our DFT code", "known_error": "In our tests on over 100 crystals, our DFT code's and VASP's mean charges of an element differed by 0.01 e in the median, and by about 0.3 e at most, in perchlorates, where our DFT code's match a calculation with all the electrons."}, "notes": ["A Bader charge is not an oxidation state: in a salt it's usually smaller, and in an alloy it also counts how the atoms share the space.", "Our own script averages the atoms' charges, and gives any maximum of the density on a bond between two like atoms of a non-metal or metalloid to those atoms.", "The values leave out spin–orbit coupling.", "The remaining notes are on the crystal's structure and ground state.", "r²SCAN+rVV10 puts Cu's and Ag's filled d levels too high, so such a compound's gap is typically 0.6 to 1.1 eV too narrow, and can close.", "With spin–orbit coupling a gap in r²SCAN+rVV10 is usually too narrow, so it needn't be nearer the real one than the gap without."], "structure": {"cell": {"a": 6.028, "b": 13.364, "c": 6.006}, "sites": [["Tl", "4k", 0.25, 0.25, 0.2466], ["Ag", "2a", 0, 0, 0], ["Ag", "2c", 0.5, 0, 0.5], ["Ti", "2b", 0, 0.5, 0], ["Se", "8l", 0.2233, 0.3868, 0.7774]], "relaxed_in": "r²SCAN+rVV10", "starting_structure": "a guess, made by putting other elements into another crystal's structure, and relaxing or resizing it with learned potentials"}, "values": {"mean_charges_e": {"Tl": 0.61, "Ag": 0.22, "Ti": 1.61, "Se": -0.82}, "mean_basin_volumes_Å3": {"Tl": 31.5, "Ag": 21.9, "Ti": 10.4, "Se": 31.2}}, "ground_state": {"method": "r²SCAN+rVV10", "program": "our DFT code", "energy_above_hull_meV_per_atom": 0, "magnetic_order": "none"}, "run_times": {"this_property": ["Our DFT code, r²SCAN+rVV10 single point with Bader charges (9 atoms, 144 k-points): 62 s on 4 vCPUs (Intel Xeon)."]}}